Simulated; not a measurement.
{"material": "Fm-3m Rh(110) on Pna2₁ BeSiN₂(010)", "family": "metals on semiconductors and insulators", "design": {"substrate": "BeSiN2", "film": "Rh", "fit": 1}, "method": "One abrupt interface between two stoichiometric slabs in vacuum, at 0 K, with the film strained to the substrate. Indices are on the axes of each space group's standard setting. Each crystal was relaxed beforehand in r²SCAN+rVV10 in VASP. The learned potential PET-MAD ranked its faces and endings, and with D3 chose the arrangement, and but for magnetic metals and some other magnets set the film's thinning and inner displacements and each slab's far face, which DFT holds as they are. r²SCAN+rVV10 in our DFT code (PAW, 480 eV, dipole correction) relaxed up to 6 Å on each side of the interface, and the same atoms of each slab alone, for up to three pairs of endings. The values are those of the pair with the highest work of separation less the cost of its two cuts, which is the potential's less what the bare slabs gain in DFT. Band edges are those of the unstrained bulk crystals in HSE06, plus any spin–orbit shift from r²SCAN in VASP, lined up by the atoms' potentials in each slab's middle, and followed to the interface along any field there.", "check_against_measurements": {"summary": "The barriers were compared with published measurements on 249 pairs, whatever face was measured and with a pair's two barriers related by its measured gap, and were 0.45 eV off for electrons and 0.53 for holes (root mean square), with the largest misses on wide gaps. Their differences between two substrates under one metal beat predicting none, though for electrons only narrowly without the gaps of over 5 eV, but those between two metals on one substrate didn't: they were 0.44 eV off against 0.38, though 70% of those measured at 0.2 eV or more had the right sign. The works were compared with those of 62 pairs, mostly from liquid drops on ceramics or glass and then raised by 28% (the median by which the solid metals' calculated surface energies exceed their liquids' measured surface tensions), and were 0.76 J/m² too high on average, most of all on nitrides, SiC and diamond, and their differences were worse than predicting none (1.04 against 0.54 J/m²). The dipole is unchecked. Where two metals' barriers were calculated to differ by 0.65 eV or more, the measured difference was typically a third of that, so a ranking of metals is the calculation's, and may not hold in real contacts. The 25 electron barriers that were calculated at 0.6 eV or less, with 1.5 eV or more for holes, were 0.5 eV too low on average. About a fifth of the library was added after this comparison: most of its magnets, ordered alloys and semimetals, every crystal of over 24 atoms, and those with Pr, Nd or a noble gas. Eleven electron barriers with those metals, seven of them Cr's, were then 0.77 eV off, or 0.43 without Cr on BN, which was 2.2 eV too low. Three more were stopped unfinished.", "properties": {"electron barrier": {"bar": "missed, with an error in a change of substrate of 0.63 eV, against a bar of 0.40 and 1.31 for predicting no change", "least_change_taken_as_resolved": "0.65 eV"}, "hole barrier": {"bar": "missed, with an error in a change of substrate of 0.80 eV, against a bar of 0.40 and 1.71 for predicting no change", "least_change_taken_as_resolved": "0.8 eV"}}, "failed": {"a barrier's change between two metals on one substrate": "an error of 0.44 eV, against a bar of 0.40 and 0.38 for predicting no change", "work of separation": "an error in a change of 1.04 J/m², against a bar of 0.45 and 0.54 for predicting no change"}}, "known_limit": "Against measurements of liquid metals on crystals with a gap, this method's works of separation did worse than predicting no change. They are those of ideal, clean faces, and can be many times the measured ones, above all on diamond, SiC and nitrides.", "warnings": ["Nothing tests how far the two crystals would react in time, or whether this interface could be grown. Other faces, endings or oxygen contents can give very different values."], "substrate": {"formula": "BeSiN2", "space_group": "Pna2_1", "lattice_lengths_A": [4.969, 5.739, 4.672], "face": "(010)", "cells_in_the_ending": 1, "outer_planes_before_relaxing": "BeSiN₂, BeSiN₂ at 1.5 Å, BeSiN₂ at 2.9 Å", "on_the_relaxed_bare_face": "each element's outermost atom lies at a depth of 0.0 Å for N, 0.2 Å for Be and 0.2 Å for Si", "hse06_gap_eV": 6.5, "r2scan_rvv10_gap_without_spin_orbit_coupling_eV": 5.76, "spin_orbit_coupling_included": false, "bare_ionisation_energy_eV": 7.64, "bare_electron_affinity_eV": 1.14}, "film": {"formula": "Rh", "space_group": "Fm-3m", "lattice_lengths_A": [3.795, 3.795, 3.795], "face": "(110)", "cells_in_the_ending": 1, "outer_planes_before_relaxing": "Rh, Rh at 1.3 Å, Rh at 2.7 Å", "note": "The lattice lengths are the unstrained crystal's, and the bare levels the strained film's.", "bare_work_function_eV": 4.52}, "fit": "9 cells of Rh(110) on 4 of BeSiN₂(010), with [1-1-2] along [001], in 92.9 Å² and 273 atoms; the film is strained by +0.8% and +0.5% in the plane and −0.2% along its normal", "values": {"electron_barrier_eV": 3.88, "hole_barrier_eV": 2.62, "work_of_separation_J_per_m2": 2.47, "shortest_distance_across_A": 2.04, "interface_dipole_eV": -0.5}, "standard_errors": {"work_of_separation_J_per_m2": 0.04, "electron_barrier_eV": 0.07, "hole_barrier_eV": 0.07, "interface_dipole_eV": 0.03}, "definitions": {"electron_barrier_eV": "The substrate's conduction edge less the Fermi level.", "hole_barrier_eV": "The Fermi level less the substrate's valence edge.", "work_of_separation_J_per_m2": "The energy to part the interface into two relaxed slabs, with the film still strained.", "shortest_distance_across_A": "The shortest distance between an atom of the substrate and one of the film.", "interface_dipole_eV": "How far joining raises the film's levels against the substrate's, from where a common vacuum level puts them.", "standard_errors": "Rough allowances for tied endings, a field in a slab, charge in r²SCAN's bands or a semimetal's gap on the k-mesh. They aren't statistical, and leave out the method's own error."}, "search": ["the learned potential PET-MAD, with D3's dispersion, relaxed 32 placings of 2 pairs of endings, and has a work of separation of 2.46 J/m² for this one", "BeSiN₂ ends, before relaxing and in one cell of its face, in BeSiN₂, BeSiN₂ at 1.5 Å, BeSiN₂ at 2.9 Å"], "other_endings": ["in the same DFT with BeSiN₂ ending in another arrangement of the same planes, which ranks 0.04 J/m² behind: electron barrier 3.74 eV, hole barrier 2.77 eV, dipole −0.44 eV and work of separation 2.38 J/m², with a bare ionisation energy of 7.73 eV for BeSiN₂ and Rh–N nearest across (its joined cell's furthest atom, of Be, moved 0.36 Å)", "another pair of endings ties with the first, in this ranking or in the potential's alone, so its values could have come first"], "bonding": "shortest distance across 2.04 Å (Rh–N, the film's atom first); contacts within 1.17 times their covalent radii and 0.7 Å of both atoms' shortest: Rh–N 9.7 per nm² at 2.04–2.42 Å, Rh–Be 5.4 per nm² at 2.22–2.77 Å, Rh–Si 9.7 per nm² at 2.25–2.95 Å", "structure": {"cell_A": [[4.672, 0.0, 0.0], [0.0, 19.878, 0.0], [0.0, 0.0, 43.2]], "symbols": "N Si Be N N Be Si N N Si Be N N Be Si N N Si Be N N Be Si N N Si Be N N Be Si N N Si Be N N Be Si N N Si Be N N Be Si N N Si Be N N Be Si N N Si Be N N Be Si N N Si Be N N Be Si N N Si Be N N Be Si N N Si Be N N Be Si N N Si Be N N Be Si N N Si Be N N Be Si N N Si Be N N Be Si N N Si Be N N Be Si N N Si Be N N Be Si N N Si Be N N Be Si N N Si Be N N Be Si N N Si Be N N Be Si N N Si Be N N Be Si N N Si Be N N Be Si N N Si Be N N Be Si N N Si Be N N Be Si N N Si Be N N Be Si N Rh Rh Rh Rh Rh Rh Rh Rh Rh Rh Rh Rh Rh Rh Rh Rh Rh Rh Rh Rh Rh Rh Rh Rh Rh Rh Rh Rh Rh Rh Rh Rh Rh Rh Rh Rh Rh Rh Rh Rh Rh Rh Rh Rh Rh Rh Rh Rh Rh Rh Rh Rh Rh Rh Rh Rh Rh Rh Rh Rh Rh Rh Rh Rh Rh Rh Rh Rh Rh Rh Rh Rh Rh Rh Rh Rh Rh Rh Rh Rh Rh", "substrate_atoms": 192, "positions_from_the_learned_potential_A": [[0.58, 2.9, 7.56], [2.19, 3.06, 7.79], [4.58, 4.34, 7.79], [2.97, 4.52, 7.63], [2.92, 2.04, 8.95], [0.0, 2.04, 8.9], [2.34, 0.42, 8.98], [0.59, 0.37, 9.0], [2.92, 4.59, 10.42], [0.0, 4.54, 10.45], [2.33, 2.91, 10.48], [0.57, 2.9, 10.46], [0.56, 0.42, 11.85], [2.34, 0.41, 11.86], [0.0, 2.06, 11.86], [2.93, 2.09, 11.88], [0.59, 2.88, 13.28], [2.34, 2.91, 13.3], [0.0, 4.56, 13.3], [2.9, 4.55, 13.32], [2.9, 2.06, 14.71], [0.0, 2.07, 14.73], [2.34, 0.42, 14.73], [0.59, 0.39, 14.75], [2.93, 4.58, 16.15], [0.0, 4.55, 16.17], [2.34, 2.89, 16.17], [0.56, 2.91, 16.18], [0.56, 0.42, 17.58], [2.34, 0.41, 17.6], [0.0, 2.06, 17.6], [2.93, 2.09, 17.62], [0.6, 2.88, 19.02], [2.34, 2.91, 19.03], [0.01, 4.55, 19.01], [2.92, 4.54, 19.03], [2.92, 2.07, 20.45], [0.02, 2.06, 20.46], [2.36, 0.44, 20.45], [0.61, 0.4, 20.47], [2.97, 4.59, 21.85], [0.03, 4.53, 21.85], [2.38, 2.94, 21.9], [0.62, 2.92, 21.9], [0.7, 0.48, 23.24], [2.36, 0.57, 23.16], [0.15, 2.15, 23.41], [3.02, 2.13, 23.36], [0.58, 7.86, 7.56], [2.19, 8.02, 7.79], [4.58, 9.31, 7.79], [2.97, 9.49, 7.63], [2.92, 7.01, 8.95], [0.0, 7.01, 8.9], [2.34, 5.39, 8.98], [0.59, 5.34, 9.0], [2.92, 9.55, 10.42], [0.0, 9.51, 10.45], [2.33, 7.87, 10.48], [0.57, 7.87, 10.46], [0.56, 5.39, 11.85], [2.34, 5.38, 11.86], [0.0, 7.03, 11.86], [2.93, 7.06, 11.88], [0.59, 7.85, 13.28], [2.34, 7.88, 13.3], [0.0, 9.53, 13.3], [2.9, 9.52, 13.32], [2.9, 7.03, 14.71], [0.0, 7.04, 14.73], [2.34, 5.39, 14.73], [0.59, 5.36, 14.75], [2.93, 9.55, 16.15], [0.0, 9.52, 16.17], [2.34, 7.86, 16.17], [0.56, 7.88, 16.18], [0.56, 5.39, 17.58], [2.34, 5.38, 17.6], [0.0, 7.03, 17.6], [2.93, 7.06, 17.62], [0.6, 7.85, 19.01], [2.34, 7.88, 19.02], [0.0, 9.53, 19.0], [2.91, 9.51, 19.0], [2.92, 7.03, 20.41], [0.01, 7.04, 20.43], [2.36, 5.4, 20.42], [0.61, 5.36, 20.44], [2.96, 9.5, 21.75], [0.02, 9.5, 21.84], [2.35, 7.88, 21.88], [0.61, 7.89, 21.88], [0.68, 5.46, 23.14], [2.32, 5.57, 23.1], [4.64, 7.04, 23.22], [2.94, 7.07, 23.24], [0.58, 12.83, 7.56], [2.19, 12.99, 7.79], [4.58, 14.28, 7.79], [2.97, 14.46, 7.63], [2.92, 11.98, 8.95], [0.0, 11.98, 8.9], [2.34, 10.36, 8.98], [0.59, 10.31, 9.0], [2.92, 14.52, 10.42], [0.0, 14.48, 10.45], [2.33, 12.84, 10.48], [0.57, 12.84, 10.46], [0.56, 10.36, 11.85], [2.34, 10.35, 11.86], [0.0, 12.0, 11.86], [2.93, 12.03, 11.88], [0.59, 12.82, 13.28], [2.34, 12.85, 13.3], [0.0, 14.5, 13.3], [2.9, 14.49, 13.32], [2.9, 12.0, 14.71], [0.0, 12.01, 14.73], [2.34, 10.36, 14.73], [0.59, 10.33, 14.75], [2.93, 14.51, 16.15], [0.0, 14.49, 16.17], [2.34, 12.83, 16.17], [0.56, 12.85, 16.18], [0.56, 10.36, 17.58], [2.34, 10.35, 17.6], [0.0, 12.0, 17.6], [2.93, 12.03, 17.62], [0.58, 12.83, 19.02], [2.33, 12.86, 19.03], [4.66, 14.51, 19.05], [2.88, 14.5, 19.06], [2.88, 12.01, 20.44], [4.65, 12.03, 20.46], [2.34, 10.37, 20.38], [0.6, 10.34, 20.44], [2.86, 14.51, 21.92], [4.6, 14.5, 21.96], [2.26, 12.83, 21.99], [0.5, 12.86, 21.97], [0.66, 10.35, 23.2], [2.28, 10.44, 22.88], [4.57, 11.9, 23.32], [2.87, 11.86, 23.3], [0.58, 17.8, 7.56], [2.19, 17.96, 7.79], [4.58, 19.25, 7.79], [2.97, 19.43, 7.63], [2.92, 16.95, 8.95], [0.0, 16.95, 8.9], [2.34, 15.33, 8.98], [0.59, 15.28, 9.0], [2.92, 19.49, 10.42], [0.0, 19.45, 10.45], [2.33, 17.81, 10.48], [0.57, 17.81, 10.46], [0.56, 15.33, 11.85], [2.34, 15.32, 11.86], [0.0, 16.97, 11.86], [2.93, 17.0, 11.88], [0.59, 17.79, 13.28], [2.34, 17.82, 13.3], [0.0, 19.47, 13.3], [2.9, 19.46, 13.32], [2.9, 16.97, 14.71], [0.0, 16.98, 14.73], [2.34, 15.33, 14.73], [0.59, 15.3, 14.75], [2.93, 19.48, 16.15], [0.0, 19.46, 16.17], [2.34, 17.8, 16.17], [0.56, 17.82, 16.18], [0.56, 15.33, 17.58], [2.34, 15.32, 17.6], [0.0, 16.97, 17.6], [2.93, 17.0, 17.62], [0.59, 17.78, 19.03], [2.33, 17.81, 19.04], [0.01, 19.46, 19.03], [2.91, 19.45, 19.05], [2.88, 16.98, 20.46], [4.65, 16.98, 20.5], [2.3, 15.34, 20.47], [0.55, 15.3, 20.52], [2.96, 19.53, 21.89], [0.03, 19.47, 21.89], [2.31, 17.84, 21.94], [0.56, 17.84, 21.95], [0.49, 15.4, 23.35], [2.21, 15.46, 23.18], [4.62, 17.09, 23.45], [2.9, 17.0, 23.28], [2.03, 10.34, 35.64], [4.37, 10.33, 34.45], [3.59, 8.12, 33.09], [4.37, 10.33, 31.72], [2.03, 10.33, 30.43], [4.36, 10.31, 29.08], [2.03, 10.33, 27.71], [4.32, 10.33, 26.37], [1.95, 10.48, 25.07], [3.59, 8.13, 35.64], [1.25, 8.13, 34.45], [0.48, 5.91, 33.09], [1.25, 8.12, 31.72], [3.59, 8.12, 30.43], [1.25, 8.13, 29.07], [3.57, 8.13, 27.69], [1.22, 8.17, 26.34], [3.57, 8.07, 25.05], [2.03, 3.71, 35.64], [4.37, 3.71, 34.45], [3.59, 1.5, 33.09], [4.37, 3.71, 31.72], [2.03, 3.71, 30.43], [4.34, 3.71, 29.08], [2.0, 3.72, 27.68], [4.32, 3.68, 26.42], [1.72, 3.36, 24.79], [0.48, 5.92, 35.64], [2.81, 5.92, 34.45], [2.03, 3.71, 33.09], [2.81, 5.92, 31.72], [0.47, 5.92, 30.43], [2.81, 5.92, 29.09], [0.47, 5.93, 27.73], [2.83, 5.9, 26.42], [0.55, 5.76, 25.22], [3.59, 1.5, 35.64], [1.25, 1.5, 34.45], [0.48, 19.17, 33.09], [1.25, 1.5, 31.72], [3.59, 1.5, 30.43], [1.23, 1.5, 29.12], [3.54, 1.49, 27.8], [1.15, 1.46, 26.49], [3.46, 1.44, 25.28], [2.03, 16.96, 35.64], [4.37, 16.96, 34.45], [3.59, 14.75, 33.09], [4.37, 16.96, 31.72], [2.03, 16.96, 30.43], [4.38, 16.96, 29.1], [2.05, 16.98, 27.76], [4.41, 16.98, 26.36], [2.05, 17.05, 25.13], [0.48, 19.17, 35.64], [2.81, 19.17, 34.45], [2.03, 16.96, 33.09], [2.81, 19.17, 31.72], [0.47, 19.17, 30.43], [2.79, 19.16, 29.11], [0.45, 19.14, 27.7], [2.77, 19.15, 26.42], [0.36, 19.16, 24.97], [3.59, 14.75, 35.64], [1.25, 14.75, 34.45], [0.48, 12.54, 33.09], [1.25, 14.75, 31.72], [3.59, 14.75, 30.43], [1.28, 14.76, 29.1], [3.66, 14.76, 27.73], [1.42, 14.83, 26.43], [3.82, 14.77, 25.06], [0.48, 12.55, 35.64], [2.81, 12.54, 34.45], [2.03, 10.33, 33.09], [2.81, 12.54, 31.72], [0.47, 12.54, 30.43], [2.83, 12.54, 29.11], [0.51, 12.54, 27.85], [2.9, 12.59, 26.44], [0.58, 12.68, 25.31]], "relaxed_positions_A": [[0.58, 2.9, 7.56], [2.19, 3.06, 7.79], [4.58, 4.34, 7.79], [2.97, 4.52, 7.63], [2.92, 2.04, 8.95], [0.0, 2.04, 8.9], [2.34, 0.42, 8.98], [0.59, 0.37, 9.0], [2.92, 4.59, 10.42], [0.0, 4.54, 10.45], [2.33, 2.91, 10.48], [0.57, 2.9, 10.46], [0.56, 0.42, 11.85], [2.34, 0.41, 11.86], [0.0, 2.06, 11.86], [2.93, 2.09, 11.88], [0.59, 2.88, 13.28], [2.34, 2.91, 13.3], [0.0, 4.56, 13.3], [2.9, 4.55, 13.32], [2.9, 2.06, 14.71], [0.0, 2.07, 14.73], [2.34, 0.42, 14.73], [0.59, 0.39, 14.75], [2.93, 4.58, 16.15], [0.0, 4.55, 16.17], [2.34, 2.89, 16.17], [0.56, 2.91, 16.18], [0.56, 0.42, 17.58], [2.34, 0.41, 17.6], [0.0, 2.06, 17.6], [2.93, 2.09, 17.62], [0.6, 2.88, 19.02], [2.35, 2.91, 19.04], [0.01, 4.55, 19.02], [2.92, 4.54, 19.04], [2.92, 2.08, 20.46], [0.02, 2.07, 20.47], [2.35, 0.43, 20.46], [0.61, 0.4, 20.48], [2.97, 4.59, 21.88], [0.04, 4.54, 21.87], [2.38, 2.93, 21.93], [0.62, 2.92, 21.92], [0.7, 0.47, 23.25], [2.34, 0.59, 23.15], [0.15, 2.15, 23.44], [3.01, 2.12, 23.38], [0.58, 7.86, 7.56], [2.19, 8.02, 7.79], [4.58, 9.31, 7.79], [2.97, 9.49, 7.63], [2.92, 7.01, 8.95], [0.0, 7.01, 8.9], [2.34, 5.39, 8.98], [0.59, 5.34, 9.0], [2.92, 9.55, 10.42], [0.0, 9.51, 10.45], [2.33, 7.87, 10.48], [0.57, 7.87, 10.46], [0.56, 5.39, 11.85], [2.34, 5.38, 11.86], [0.0, 7.03, 11.86], [2.93, 7.06, 11.88], [0.59, 7.85, 13.28], [2.34, 7.88, 13.3], [0.0, 9.53, 13.3], [2.9, 9.52, 13.32], [2.9, 7.03, 14.71], [0.0, 7.04, 14.73], [2.34, 5.39, 14.73], [0.59, 5.36, 14.75], [2.93, 9.55, 16.15], [0.0, 9.52, 16.17], [2.34, 7.86, 16.17], [0.56, 7.88, 16.18], [0.56, 5.39, 17.58], [2.34, 5.38, 17.6], [0.0, 7.03, 17.6], [2.93, 7.06, 17.62], [0.6, 7.85, 19.01], [2.34, 7.88, 19.02], [0.0, 9.53, 19.01], [2.91, 9.52, 19.0], [2.92, 7.03, 20.42], [0.02, 7.04, 20.44], [2.36, 5.4, 20.44], [0.61, 5.36, 20.45], [2.96, 9.5, 21.76], [0.02, 9.5, 21.86], [2.36, 7.89, 21.89], [0.62, 7.89, 21.88], [0.69, 5.47, 23.16], [2.33, 5.59, 23.12], [4.66, 7.05, 23.25], [2.96, 7.08, 23.26], [0.58, 12.83, 7.56], [2.19, 12.99, 7.79], [4.58, 14.28, 7.79], [2.97, 14.46, 7.63], [2.92, 11.98, 8.95], [0.0, 11.98, 8.9], [2.34, 10.36, 8.98], [0.59, 10.31, 9.0], [2.92, 14.52, 10.42], [0.0, 14.48, 10.45], [2.33, 12.84, 10.48], [0.57, 12.84, 10.46], [0.56, 10.36, 11.85], [2.34, 10.35, 11.86], [0.0, 12.0, 11.86], [2.93, 12.03, 11.88], [0.59, 12.82, 13.28], [2.34, 12.85, 13.3], [0.0, 14.5, 13.3], [2.9, 14.49, 13.32], [2.9, 12.0, 14.71], [0.0, 12.01, 14.73], [2.34, 10.36, 14.73], [0.59, 10.33, 14.75], [2.93, 14.51, 16.15], [0.0, 14.49, 16.17], [2.34, 12.83, 16.17], [0.56, 12.85, 16.18], [0.56, 10.36, 17.58], [2.34, 10.35, 17.6], [0.0, 12.0, 17.6], [2.93, 12.03, 17.62], [0.58, 12.83, 19.03], [2.33, 12.86, 19.04], [4.65, 14.5, 19.06], [2.88, 14.5, 19.07], [2.88, 12.01, 20.45], [4.65, 12.03, 20.48], [2.34, 10.37, 20.39], [0.59, 10.34, 20.45], [2.85, 14.51, 21.94], [4.6, 14.5, 21.98], [2.25, 12.82, 22.02], [0.49, 12.86, 21.99], [0.66, 10.34, 23.22], [2.27, 10.42, 22.9], [4.56, 11.91, 23.36], [2.86, 11.84, 23.31], [0.58, 17.8, 7.56], [2.19, 17.96, 7.79], [4.58, 19.25, 7.79], [2.97, 19.43, 7.63], [2.92, 16.95, 8.95], [0.0, 16.95, 8.9], [2.34, 15.33, 8.98], [0.59, 15.28, 9.0], [2.92, 19.49, 10.42], [0.0, 19.45, 10.45], [2.33, 17.81, 10.48], [0.57, 17.81, 10.46], [0.56, 15.33, 11.85], [2.34, 15.32, 11.86], [0.0, 16.97, 11.86], [2.93, 17.0, 11.88], [0.59, 17.79, 13.28], [2.34, 17.82, 13.3], [0.0, 19.47, 13.3], [2.9, 19.46, 13.32], [2.9, 16.97, 14.71], [0.0, 16.98, 14.73], [2.34, 15.33, 14.73], [0.59, 15.3, 14.75], [2.93, 19.48, 16.15], [0.0, 19.46, 16.17], [2.34, 17.8, 16.17], [0.56, 17.82, 16.18], [0.56, 15.33, 17.58], [2.34, 15.32, 17.6], [0.0, 16.97, 17.6], [2.93, 17.0, 17.62], [0.58, 17.78, 19.03], [2.33, 17.81, 19.05], [0.01, 19.46, 19.04], [2.91, 19.45, 19.06], [2.87, 16.97, 20.48], [4.65, 16.98, 20.52], [2.29, 15.33, 20.49], [0.54, 15.3, 20.54], [2.95, 19.52, 21.9], [0.03, 19.47, 21.91], [2.3, 17.84, 21.96], [0.55, 17.84, 21.97], [0.49, 15.4, 23.37], [2.2, 15.46, 23.19], [4.62, 17.09, 23.49], [2.89, 17.0, 23.31], [2.05, 10.32, 35.68], [4.38, 10.32, 34.49], [3.6, 8.11, 33.14], [4.38, 10.32, 31.77], [2.04, 10.32, 30.48], [4.37, 10.3, 29.13], [2.04, 10.33, 27.76], [4.35, 10.32, 26.41], [1.97, 10.47, 25.1], [3.6, 8.12, 35.68], [1.27, 8.11, 34.49], [0.49, 5.9, 33.14], [1.26, 8.11, 31.77], [3.6, 8.11, 30.48], [1.26, 8.12, 29.12], [3.57, 8.12, 27.74], [1.24, 8.14, 26.41], [3.56, 8.04, 25.11], [2.05, 3.7, 35.68], [4.38, 3.7, 34.49], [3.6, 1.49, 33.14], [4.38, 3.7, 31.77], [2.04, 3.69, 30.48], [4.36, 3.7, 29.14], [2.01, 3.71, 27.76], [4.32, 3.66, 26.5], [1.73, 3.3, 24.87], [0.49, 5.91, 35.68], [2.82, 5.91, 34.49], [2.05, 3.69, 33.14], [2.82, 5.9, 31.77], [0.48, 5.9, 30.48], [2.82, 5.91, 29.15], [0.47, 5.91, 27.78], [2.83, 5.9, 26.48], [0.56, 5.72, 25.25], [3.6, 1.49, 35.68], [1.27, 1.49, 34.49], [0.49, 19.15, 33.14], [1.26, 1.49, 31.77], [3.6, 1.49, 30.48], [1.24, 1.49, 29.17], [3.56, 1.47, 27.84], [1.17, 1.44, 26.56], [3.47, 1.45, 25.32], [2.05, 16.95, 35.68], [4.38, 16.95, 34.49], [3.6, 14.74, 33.14], [4.38, 16.95, 31.77], [2.04, 16.95, 30.48], [4.39, 16.94, 29.15], [2.07, 16.97, 27.81], [4.4, 16.97, 26.41], [2.08, 17.01, 25.18], [0.49, 19.16, 35.68], [2.82, 19.16, 34.49], [2.05, 16.95, 33.14], [2.82, 19.16, 31.77], [0.48, 19.16, 30.48], [2.81, 19.15, 29.16], [0.46, 19.13, 27.76], [2.77, 19.14, 26.47], [0.41, 19.18, 25.05], [3.6, 14.74, 35.68], [1.27, 14.74, 34.49], [0.49, 12.53, 33.14], [1.26, 14.74, 31.77], [3.6, 14.74, 30.48], [1.3, 14.75, 29.15], [3.68, 14.76, 27.77], [1.42, 14.82, 26.49], [3.85, 14.76, 25.12], [0.49, 12.53, 35.68], [2.82, 12.53, 34.49], [2.05, 10.32, 33.14], [2.82, 12.53, 31.77], [0.48, 12.53, 30.48], [2.84, 12.53, 29.16], [0.52, 12.52, 27.9], [2.93, 12.56, 26.49], [0.61, 12.67, 25.36]], "largest_force_eV_per_A": 0.046}, "run_times": ["structure search with the learned potential PET-MAD and D3 (273 atoms): 1,248 s on 16 vCPUs (AMD EPYC).", "r²SCAN+rVV10 potentials and edges of a bulk crystal in our DFT code (16 atoms): 6 s on 16 vCPUs (AMD EPYC).", "HSE06 band edges of a bulk crystal in our DFT code (16 atoms): 7 s on 16 vCPUs (AMD EPYC).", "r²SCAN+rVV10 relaxation of a slab in our DFT code, 5 runs (81 to 273 atoms): 99 to 1,091 s each on 16 vCPUs (AMD EPYC, Intel Xeon).", "r²SCAN+rVV10 single point of a slab in our DFT code, 2 runs (273 atoms): 520 to 586 s each on 60 vCPUs (AMD EPYC, Intel Xeon).", "r²SCAN+rVV10 single point of a slab in our DFT code, 3 runs (81 to 192 atoms): 42 to 418 s each on 16 vCPUs (AMD EPYC)."]}